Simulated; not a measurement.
{"material": "amorphous As₃₃Ge₅Se₅₁.₅S₁₀.₅", "family": "chalcogenide glasses", "design": {"Ge": 5, "As": 33, "Sb": 0, "Si": 0, "Ga": 0, "chalcogens": {"Se": 83, "S": 17}}, "nominal_atomic_percent": {"As": 33, "Ge": 5, "Se": 51.46, "S": 10.54}, "method": "One small cell of this glass, which a learned potential quenched from the melt. r²SCAN-D3 in the DFT code relaxed the atoms without spin, in a cell whose volume the potential had set, and HSE06 was run on the result. A gap lies between a cell's highest filled and lowest empty levels at Γ. The gap without tail states leaves about four orbitals per hundred atoms out of each band. The formation energy is from the elements' crystals, with no correction. The quench is many orders of magnitude faster than any real melt's, and the glass has no hydrogen or pores, so a deposited film may be denser or lighter. This composition may crystallise or unmix when it is really melted. In tests r²SCAN-D3 lowered the potential's resting cells by 20 to 75 meV/atom, so the potential's structures are approximate.", "check_against_measurements": "None of these values has been checked against measurements.", "atoms_in_the_cell": {"As": 26, "Ge": 4, "S": 9, "Se": 41}, "shows_crystalline_order": false, "formation_energy_ev_per_atom": -0.061, "r2scan_gap_ev": 1.096, "r2scan_gap_without_tail_states_ev": 1.791, "hse06_gap_ev": 1.549, "hse06_gap_without_tail_states_ev": 2.336, "relaxation": {"converged": true, "steps": 20, "energy_change_ev": -1.785, "largest_force_left_ev_per_angstrom": 0.051}, "structure_from_the_learned_potential": {"cubic_cell_side_angstrom": 13.403, "positions_angstrom": {"As": [[11.516, 1.588, 1.769], [12.317, 12.929, 9.979], [3.539, 4.884, 8.703], [2.789, 12.7, 4.258], [0.512, 11.407, 7.203], [7.44, 5.097, 9.067], [1.421, 7.684, 9.833], [9.266, 11.179, 5.933], [7.084, 11.465, 8.785], [1.832, 6.765, 6.576], [9.021, 3.903, 4.833], [0.275, 3.172, 12.537], [7.679, 8.585, 1.618], [1.704, 0.179, 7.879], [6.799, 0.979, 10.772], [10.551, 1.004, 5.13], [8.028, 8.141, 7.615], [2.055, 4.513, 4.041], [11.098, 5.106, 3.496], [6.567, 5.272, 12.19], [5.849, 11.237, 4.722], [12.256, 8.111, 5.382], [9.886, 1.494, 8.336], [4.496, 3.721, 2.102], [9.269, 12.21, 11.78], [1.469, 10.738, 13.403]], "Ge": [[3.436, 10.6, 8.924], [0.336, 0.456, 1.515], [4.281, 9.731, 1.313], [7.457, 5.312, 2.556]], "S": [[13.205, 8.045, 11.414], [10.327, 12.718, 8.884], [2.268, 10.033, 7.087], [2.435, 6.73, 4.377], [5.384, 5.805, 1.95], [9.204, 6.402, 8.433], [5.435, 10.123, 8.017], [6.253, 6.568, 10.345], [8.841, 1.028, 11.752]], "Se": [[3.526, 0.276, 6.339], [2.275, 4.534, 1.626], [11.994, 5.75, 5.635], [6.013, 8.875, 13.276], [12.052, 8.489, 3.01], [13.098, 10.731, 9.357], [0.069, 11.518, 1.837], [8.812, 6.518, 1.04], [8.505, 0.916, 6.443], [12.004, 4.935, 9.781], [4.28, 3.693, 4.492], [3.556, 11.856, 0.505], [5.024, 13.047, 3.389], [12.718, 6.473, 2.063], [8.627, 9.677, 9.353], [4.06, 6.924, 7.533], [11.668, 12.264, 12.189], [12.435, 3.118, 3.4], [3.026, 12.803, 9.721], [8.065, 3.042, 2.799], [11.298, 12.078, 5.024], [12.327, 6.06, 11.858], [2.452, 5.692, 10.722], [13.127, 2.913, 10.175], [9.768, 8.761, 5.807], [1.733, 1.234, 3.289], [5.574, 1.68, 12.745], [2.191, 8.637, 0.983], [6.281, 11.996, 11.024], [11.839, 1.889, 6.986], [4.855, 9.307, 3.609], [9.569, 9.753, 0.674], [8.372, 4.126, 11.077], [8.742, 11.941, 0.713], [8.085, 11.315, 3.837], [1.289, 0.96, 12.798], [11.372, 2.967, 13.216], [1.644, 4.438, 7.242], [3.097, 9.172, 10.786], [7.802, 5.978, 4.798], [4.691, 3.678, 11.864]]}}, "structure_relaxed_by_dft": {"cubic_cell_side_angstrom": 13.403, "positions_angstrom": {"As": [[11.427, 1.441, 1.709], [12.639, 12.648, 10.151], [3.373, 4.799, 8.524], [2.757, 12.865, 4.065], [0.527, 11.228, 7.132], [7.385, 5.133, 8.529], [1.636, 7.652, 9.971], [9.147, 11.323, 6.096], [7.127, 11.327, 8.986], [1.53, 6.903, 6.755], [8.832, 3.991, 4.852], [0.365, 3.002, 12.441], [7.876, 8.669, 2.083], [1.53, 0.04, 7.88], [6.754, 0.681, 10.827], [10.046, 1.287, 5.53], [8.209, 8.217, 7.466], [1.582, 4.824, 3.725], [10.791, 4.863, 3.486], [6.53, 4.967, 11.709], [5.807, 11.714, 4.886], [12.893, 7.937, 4.535], [10.332, 1.598, 8.862], [4.386, 3.759, 2.191], [9.366, 11.889, 11.868], [1.633, 10.706, 0.147]], "Ge": [[3.547, 10.519, 8.927], [0.307, 0.385, 1.526], [4.461, 9.911, 1.588], [7.387, 5.387, 2.403]], "S": [[13.362, 7.88, 11.515], [10.756, 12.778, 8.926], [2.386, 9.986, 7.071], [1.751, 7.167, 4.407], [5.371, 5.711, 1.577], [9.289, 6.394, 8.269], [5.529, 10.069, 7.988], [6.075, 6.36, 9.959], [8.847, 0.697, 11.732]], "Se": [[3.282, 0.341, 6.26], [2.26, 4.809, 1.458], [11.883, 5.923, 5.384], [6.338, 9.204, 0.323], [12.4, 7.973, 2.229], [13.074, 10.44, 9.242], [0.206, 11.463, 2.02], [8.838, 6.701, 1.072], [8.457, 1.129, 7.391], [11.965, 4.775, 9.868], [3.806, 4.161, 4.468], [3.658, 11.946, 0.644], [5.034, 0.099, 3.509], [12.922, 5.793, 1.615], [8.662, 9.502, 9.453], [3.831, 6.919, 7.45], [11.725, 12.137, 12.313], [12.152, 2.836, 3.592], [3.021, 12.738, 9.603], [8.015, 3.115, 2.727], [11.111, 12.454, 5.344], [12.448, 5.882, 11.929], [2.493, 5.531, 10.668], [13.361, 2.825, 10.023], [9.882, 9.04, 5.856], [1.713, 1.415, 3.159], [5.772, 1.704, 12.787], [2.511, 8.645, 1.06], [6.178, 11.728, 11.18], [11.693, 2.313, 6.941], [4.764, 9.717, 3.931], [9.847, 9.936, 1.394], [8.192, 3.789, 10.373], [8.917, 11.996, 0.834], [8.028, 11.901, 4.022], [1.263, 0.769, 12.761], [11.447, 2.766, 13.157], [1.391, 4.524, 7.114], [3.302, 9.154, 10.871], [7.506, 6.02, 4.685], [4.592, 3.407, 11.716]]}}, "run_times": ["a learned potential's quench at 0.5 K/ps in LAMMPS, 4 melts to a run, 4 runs (399 to 400 atoms): 4,330 to 5,858 s each on 4 vCPUs (AMD EPYC, Intel Xeon).", "a learned potential's quench of 6 small cells in LAMMPS (79 atoms): 311 s on 4 vCPUs (AMD EPYC).", "r²SCAN-D3 relaxation, 6 runs (78 to 80 atoms): 118 to 769 s each on 16 vCPUs (AMD EPYC, Intel Xeon).", "r²SCAN-D3 single point, 6 runs (78 to 80 atoms): 12 to 29 s each on 16 vCPUs (AMD EPYC, Intel Xeon).", "HSE06 single point, 6 runs (78 to 80 atoms): 31 to 52 s each on 16 vCPUs (AMD EPYC, Intel Xeon)."]}